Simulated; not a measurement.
{"material": "Fddd TiSi₂(111) on Immm Li₂PdO₂(001)", "family": "metals on semiconductors and insulators", "design": {"substrate": "Li2PdO2", "film": "TiSi2", "fit": 1}, "method": "One abrupt interface between two stoichiometric slabs in vacuum, at 0 K, with the film strained to the substrate. Indices are on the axes of each space group's standard setting. Each crystal was relaxed beforehand in r²SCAN+rVV10 in VASP. The learned potential PET-MAD ranked its faces and endings, and with D3 chose the arrangement, and but for magnetic metals and some other magnets set the film's thinning and inner displacements and each slab's far face, which DFT holds as they are. r²SCAN+rVV10 in our DFT code (PAW, 480 eV, dipole correction) relaxed up to 6 Å on each side of the interface, and the same atoms of each slab alone, for up to three pairs of endings. The values are those of the pair with the highest work of separation less the cost of its two cuts, which is the potential's less what the bare slabs gain in DFT. Band edges are those of the unstrained bulk crystals in HSE06, plus any spin–orbit shift from r²SCAN in VASP, lined up by the atoms' potentials in each slab's middle, and followed to the interface along any field there.", "check_against_measurements": {"summary": "The barriers were compared with published measurements on 249 pairs, whatever face was measured and with a pair's two barriers related by its measured gap, and were 0.45 eV off for electrons and 0.53 for holes (root mean square), with the largest misses on wide gaps. Their differences between two substrates under one metal beat predicting none, though for electrons only narrowly without the gaps of over 5 eV, but those between two metals on one substrate didn't: they were 0.44 eV off against 0.38, though 70% of those measured at 0.2 eV or more had the right sign. The works were compared with those of 62 pairs, mostly from liquid drops on ceramics or glass and then raised by 28% (the median by which the solid metals' calculated surface energies exceed their liquids' measured surface tensions), and were 0.76 J/m² too high on average, most of all on nitrides, SiC and diamond, and their differences were worse than predicting none (1.04 against 0.54 J/m²). The dipole is unchecked. Where two metals' barriers were calculated to differ by 0.65 eV or more, the measured difference was typically a third of that, so a ranking of metals is the calculation's, and may not hold in real contacts. The 25 electron barriers that were calculated at 0.6 eV or less, with 1.5 eV or more for holes, were 0.5 eV too low on average. About a fifth of the library was added after this comparison: most of its magnets, ordered alloys and semimetals, every crystal of over 24 atoms, and those with Pr, Nd or a noble gas. Eleven electron barriers with those metals, seven of them Cr's, were then 0.77 eV off, or 0.43 without Cr on BN, which was 2.2 eV too low. Three more were stopped unfinished.", "properties": {"electron barrier": {"bar": "missed, with an error in a change of substrate of 0.63 eV, against a bar of 0.40 and 1.31 for predicting no change", "least_change_taken_as_resolved": "0.65 eV"}, "hole barrier": {"bar": "missed, with an error in a change of substrate of 0.80 eV, against a bar of 0.40 and 1.71 for predicting no change", "least_change_taken_as_resolved": "0.8 eV"}}, "failed": {"a barrier's change between two metals on one substrate": "an error of 0.44 eV, against a bar of 0.40 and 0.38 for predicting no change", "work of separation": "an error in a change of 1.04 J/m², against a bar of 0.45 and 0.54 for predicting no change"}}, "known_limit": "Against measurements of liquid metals on crystals with a gap, this method's works of separation did worse than predicting no change. They are those of ideal, clean faces, and can be many times the measured ones, above all on diamond, SiC and nitrides. Our DFT code often warns that a k-mesh, which is shifted off Γ, lacks the crystal's symmetry. For 107 bulk crystals with that warning, the HSE06 gaps were within 0.1 eV of VASP's. Its effect on the slabs is untested.", "warnings": ["Nothing tests how far the two crystals would react in time, or whether this interface could be grown. Other faces, endings or oxygen contents can give very different values."], "substrate": {"formula": "Li2PdO2", "space_group": "Immm", "lattice_lengths_A": [2.988, 3.732, 9.159], "face": "(001)", "cells_in_the_ending": 1, "outer_planes_before_relaxing": "Li, O at 0.4 Å, Pd at 1.8 Å", "on_the_relaxed_bare_face": "each element's outermost atom lies at a depth of 0.0 Å for Li, 0.2 Å for O and 1.5 Å for Pd", "hse06_gap_eV": 3.25, "r2scan_rvv10_gap_without_spin_orbit_coupling_eV": 1.61, "spin_orbit_coupling_included": true, "bare_ionisation_energy_eV": 5.11, "bare_electron_affinity_eV": 1.87}, "film": {"formula": "TiSi2", "space_group": "Fddd", "lattice_lengths_A": [4.777, 8.226, 8.508], "face": "(111)", "cells_in_the_ending": 1, "outer_planes_before_relaxing": "Si, Si at 0.9 Å, Ti at 1.3 Å, Ti at 2.2 Å (the cut goes through a plane of Si₂, and leaves it partly filled, with Si)", "on_the_relaxed_bare_face": "each element's outermost atom lies at a depth of 0.0 Å for Si and 1.0 Å for Ti", "note": "The lattice lengths are the unstrained crystal's, and the bare levels the strained film's.", "bare_work_function_eV": 4.56}, "fit": "1 cell of TiSi₂(111) on 2 of Li₂PdO₂(001), with [10-1] along [110], in 22.3 Å² and 74 atoms; the film is strained by +1.5% and −2.3% in the plane and +0.5% along its normal", "values": {"electron_barrier_eV": 0.85, "hole_barrier_eV": 2.4, "work_of_separation_J_per_m2": 0.98, "shortest_distance_across_A": 1.78, "interface_dipole_eV": 1.85}, "standard_errors": {}, "definitions": {"electron_barrier_eV": "The substrate's conduction edge less the Fermi level.", "hole_barrier_eV": "The Fermi level less the substrate's valence edge.", "work_of_separation_J_per_m2": "The energy to part the interface into two relaxed slabs, with the film still strained.", "shortest_distance_across_A": "The shortest distance between an atom of the substrate and one of the film.", "interface_dipole_eV": "How far joining raises the film's levels against the substrate's, from where a common vacuum level puts them."}, "search": ["the learned potential PET-MAD, with D3's dispersion, relaxed 32 placings, and has a work of separation of 1.42 J/m² for this one", "Li₂PdO₂ ends, before relaxing and in one cell of its face, in Li, O at 0.4 Å, Pd at 1.8 Å", "TiSi₂ ends, before relaxing and in one cell of its face, in Si, Si at 0.9 Å, Ti at 1.3 Å, Ti at 2.2 Å (the cut goes through a plane of Si₂, and leaves it partly filled, with Si)"], "other_endings": [], "bonding": "shortest distance across 1.78 Å (Si–O, the film's atom first); contacts within 1.17 times their covalent radii and 0.7 Å of both atoms' shortest: Si–O 9.0 per nm² at 1.78–1.85 Å, Ti–Li 9.0 per nm² at 3.16–3.20 Å", "structure": {"cell_A": [[2.988, 3.732, 0.0], [-2.988, 3.732, 0.0], [0.0, 0.0, 50.4]], "symbols": "Li O Pd O Li Li O Pd O Li Li O Pd O Li Li O Pd O Li Li O Pd O Li Li O Pd O Li Li O Pd O Li Li O Pd O Li Li O Pd O Li Li O Pd O Li Si Si Ti Ti Si Si Si Si Ti Ti Si Si Si Si Ti Ti Si Si Si Si Ti Ti Si Si", "substrate_atoms": 50, "positions_from_the_learned_potential_A": [[1.49, 1.86, 6.76], [-1.5, 3.72, 6.89], [-0.0, 7.46, 8.24], [1.49, 3.73, 9.64], [-1.5, 5.59, 10.11], [0.0, 7.46, 10.99], [0.0, 1.86, 11.45], [-1.49, 5.6, 12.83], [0.0, 1.87, 14.22], [0.0, 3.73, 14.66], [1.49, 1.87, 15.58], [-1.49, 3.73, 16.02], [-2.99, 3.73, 17.41], [1.49, 3.73, 18.8], [-1.49, 5.6, 19.24], [-0.0, 3.73, 20.16], [-0.0, 5.6, 20.6], [-1.49, 5.6, 21.99], [-0.0, 1.86, 23.39], [0.0, 3.73, 23.76], [1.5, 1.87, 24.65], [-1.49, 3.73, 25.2], [0.01, 0.04, 26.56], [1.52, 3.84, 27.98], [1.55, 1.96, 27.94], [1.49, 5.59, 6.76], [1.49, 3.72, 6.89], [-0.0, 3.73, 8.24], [-1.5, 3.73, 9.64], [1.49, 5.59, 10.11], [0.0, 3.73, 10.99], [0.0, 5.59, 11.45], [-1.49, 1.87, 12.83], [0.0, 5.6, 14.22], [-2.99, 3.73, 14.66], [-1.49, 1.87, 15.58], [1.49, 3.73, 16.02], [0.0, 3.73, 17.41], [-1.49, 3.73, 18.8], [-1.49, 1.87, 19.24], [-0.0, 0.0, 20.16], [-0.0, 1.87, 20.6], [-1.49, 1.87, 21.99], [0.0, 5.6, 23.39], [-2.99, 3.73, 23.75], [-1.49, 1.87, 24.66], [1.49, 3.72, 25.2], [-0.0, 3.8, 26.58], [-1.53, 3.86, 28.06], [-1.42, 1.99, 28.07], [0.83, 1.69, 43.64], [1.5, 5.28, 43.08], [-0.43, 3.81, 42.72], [-0.34, 6.79, 41.94], [0.57, 1.66, 41.31], [0.66, 4.59, 40.58], [-1.32, 3.1, 40.3], [1.79, 2.34, 39.34], [-0.3, 0.91, 39.01], [-0.23, 3.86, 38.11], [0.71, 6.16, 37.78], [0.76, 1.66, 36.85], [1.81, 3.88, 36.57], [-1.13, 3.11, 35.64], [-0.2, 5.42, 35.31], [-0.12, 0.91, 34.41], [0.79, 3.21, 34.09], [0.91, 6.18, 33.12], [-1.12, 4.68, 32.82], [1.98, 3.91, 32.14], [-0.07, 2.49, 31.4], [0.02, 5.49, 30.78], [-1.79, 3.92, 29.87], [1.71, 3.84, 29.76]], "relaxed_positions_A": [[1.49, 1.86, 6.76], [-1.5, 3.72, 6.89], [-0.0, 7.46, 8.24], [1.49, 3.73, 9.64], [-1.5, 5.59, 10.11], [0.0, 7.46, 10.99], [0.0, 1.86, 11.45], [-1.49, 5.6, 12.83], [0.0, 1.87, 14.22], [0.0, 3.73, 14.66], [1.49, 1.87, 15.58], [-1.49, 3.73, 16.02], [-2.99, 3.73, 17.41], [1.49, 3.73, 18.8], [-1.49, 5.6, 19.24], [0.0, 3.73, 20.16], [0.0, 5.6, 20.6], [-1.49, 5.6, 21.99], [0.0, 1.87, 23.37], [0.0, 3.74, 23.83], [1.49, 1.88, 24.7], [-1.49, 3.74, 25.2], [-0.0, 0.04, 26.6], [1.52, 3.9, 28.06], [1.51, 2.0, 28.02], [1.49, 5.59, 6.76], [1.49, 3.72, 6.89], [-0.0, 3.73, 8.24], [-1.5, 3.73, 9.64], [1.49, 5.59, 10.11], [0.0, 3.73, 10.99], [0.0, 5.59, 11.45], [-1.49, 1.87, 12.83], [0.0, 5.6, 14.22], [-2.99, 3.73, 14.66], [-1.49, 1.87, 15.58], [1.49, 3.73, 16.02], [0.0, 3.73, 17.41], [-1.49, 3.73, 18.8], [-1.49, 1.87, 19.24], [0.0, 0.0, 20.16], [0.0, 1.87, 20.6], [-1.49, 1.87, 21.99], [0.0, 5.61, 23.38], [-2.99, 3.74, 23.82], [-1.49, 1.88, 24.7], [1.49, 3.74, 25.17], [0.0, 3.84, 26.61], [-1.54, 3.9, 28.13], [-1.45, 2.04, 28.08], [0.81, 1.64, 43.72], [1.49, 5.22, 43.16], [-0.45, 3.76, 42.8], [-0.36, 6.73, 42.02], [0.56, 1.61, 41.39], [0.64, 4.54, 40.66], [-1.33, 3.05, 40.38], [1.77, 2.28, 39.42], [-0.32, 0.86, 39.09], [-0.24, 3.81, 38.19], [0.7, 6.11, 37.85], [0.74, 1.61, 36.93], [1.79, 3.83, 36.65], [-1.15, 3.06, 35.72], [-0.21, 5.37, 35.39], [-0.11, 0.84, 34.49], [0.79, 3.16, 34.15], [0.92, 6.13, 33.18], [-1.11, 4.63, 32.88], [1.97, 3.84, 32.2], [-0.07, 2.4, 31.41], [0.01, 5.47, 30.84], [-1.79, 3.9, 29.96], [1.75, 3.85, 29.83]], "largest_force_eV_per_A": 0.027}, "run_times": ["structure search with the learned potential PET-MAD and D3 (74 atoms): 126 s on 16 vCPUs (AMD EPYC).", "r²SCAN+rVV10 potentials and edges of a bulk crystal in our DFT code (5 atoms): 11 s on 16 vCPUs (Intel Xeon).", "HSE06 band edges of a bulk crystal in our DFT code (5 atoms): 6 s on 16 vCPUs (AMD EPYC).", "r²SCAN+rVV10 relaxation of a slab in our DFT code, 3 runs (24 to 74 atoms): 32 to 177 s each on 16 vCPUs (AMD EPYC).", "r²SCAN+rVV10 single point of a slab in our DFT code, 3 runs (24 to 74 atoms): 21 to 201 s each on 16 vCPUs (AMD EPYC, Intel Xeon)."]}